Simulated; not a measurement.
{"title": "Electromigration barriers: the Hf interstitial in HfSi2", "crystal": {"formula": "HfSi2", "structure": "C49", "space group": "Cmcm (63)", "r²SCAN conventional cell's edges in Å, and its angles": [3.656, 14.59, 3.641, 90.0, 90.0, 90.0]}, "method": "Plane-wave PAW DFT in our DFT code, in a periodic cell of 108 sites, at the perfect crystal's lattice at 0 K, with no spin–orbit coupling or zero-point energy. The learned potential PET-MAD proposed the starting structures, and gives none of the values. Structures and vibrations are r²SCAN's, without spin, with 0.25 eV of Gaussian smearing and k-points about 0.24 Å⁻¹ apart. Energies are single points on an interpolated mesh that is three times as fine, extrapolated from 0.15 eV of smearing to none, each with a search for lower electronic and magnetic states at 0.34 Å⁻¹. PBEsol and RPBE take those structures, scaled to their own volumes of the crystal. The smooth cutoff's middle is 360 eV in r²SCAN and 360 eV in the others. Each energy is corrected to zero pressure, by r²SCAN's stress and bulk modulus. The vibrations of form 2, the saddle of hop 8, the saddle of hop 9, the saddle of hop 10, the saddle of hop 11, the saddle of hop 12, the saddle of hop 15, the saddle of hop 16 and the saddle of hop 17 were run separately, in 133 minutes on an H100, and aren't among its listed runs.", "lab_check": "This method missed its lab check. The main method differed from the measured values of 12 energies of vacancies' formation and migration by 12% on average; 5 elements' activation energies of self-diffusion by 3% on average; 5 elements' diffusion coefficients at high temperatures by a factor of 6.9 on average (all too low); 7 tracers' activation energies in compounds by 27% on average (5 too high); and 4 tracers' diffusion coefficients in compounds by a factor of 110 on average (all too low). Those are in Al, Co, Cu, Mo, MoSi2, Ni2Si, Ni3Al, NiAl, TiAl and W, and we found no firm value for Ru, Rh or Ir. Only the compounds' tracers were outside our limits. Compounds were taken as exactly stoichiometric, though a slight excess of one element can move their energies by more than these misses.", "our_tests": "In r²SCAN, in five or six crystals of high symmetry, cells of over twice the size moved 24 single defects' formation energies by 2% on average (0.13 eV at most), and 10 vacancies' barriers by 2% (0.08 eV). One of those cells' 9 searches for an interstitial missed its lowest form, by 0.2 eV. Denser k-points moved such energies by under 1% on average, and prefactors by up to threefold. A second search, on another potential, repeated 20 of 20 defects' barriers, and VASP's single points differed on 13 by under 1% on average (0.04 eV at most). A search can still miss a lower form or route. ", "about": "As this defect travels it carries 1 Hf atom with it. A migration barrier is the highest saddle of the lowest route found on which the defect advances without end, over the lowest form that has the same atoms, which needn't lie on that route. How much it carries depends on its number too, so the activation energy adds its formation energy, with atoms taken from or given to the bulk. That is an effective energy at 300 °C, with the chemical potentials that the bulk's single defects set at the exact composition. Rates are from classical harmonic transition-state theory, with the forms in equilibrium with each other, and are poor for barriers under about 0.15 eV. All methods use r²SCAN's vibrations of all the free atoms, in which any mode under 1.0 THz counts as that, but for a saddle's unstable one. Diffusion is that of a walk on the listed hops. A hop with no prefactor of its own takes that of r²SCAN's limiting one, and a form with no vibrations of its own takes the entropy of r²SCAN's lowest. The walk's count of parallel paths can be threefold off. The temperatures stand for a working chip, an accelerated test and the hottest step in making its wiring, at zero pressure. The current's force isn't calculated here. Lengths are in Å, volumes in Å³, charges in e and moments in μB. Bader charges are rough, and are left out where the program found their basins unstable. In r²SCAN the Hf interstitial rests at 0 K as Hf on Si's site and Si interstitial, which is 0.01 eV lower, and its barrier counts from there.", "search": {"about": "The potential tried the extra atom's hops, alone and in exchange with a neighbour. The defect could have at most two further misplaced atoms or empty sites, within about 5 Å. It sought no saddle over 7 eV. r²SCAN screened the likely hops by single points, and refined the lowest routes by climbing-image elastic bands.", "on the potential": {"forms": 31, "elastic bands": 1800}, "in r²SCAN": {"single points": 50, "relaxations": 21, "elastic bands": 30}}, "effective formation energy of its lowest form, eV": {"r²SCAN": 6.36, "PBEsol": 6.19, "RPBE": 5.76, "spread": "0.60 eV, or 10% of their mean size"}, "binding energy of form 1 against its parts far apart (Hf on Si's site and Si interstitial), in eV, positive if bound": {"r²SCAN": 0.6, "PBEsol": 0.6, "RPBE": 0.55}, "supercell": [[10.9682, 0.0, 0.0], [-5.4841, 7.2948, 10.9243], [5.4841, -7.2948, 10.9243]], "perfect crystal, in r²SCAN": {"Si": {"mean Bader charge": -0.73, "mean Bader volume": 17.6}, "Hf": {"mean Bader charge": 1.46, "mean Bader volume": 13.4}}, "forms, with energies over each method's lowest": [{"form": 1, "energy, eV": {"r²SCAN": 0.0, "PBEsol": 0.0, "RPBE": 0.07}, "in r²SCAN": {"parts": [{"part": "Hf on Si's site", "site's multiplicity and symmetry": "4, m2m", "neighbours": {"Si": "1 at 2.61, 1 at 2.71, 4 at 2.74", "Hf": "2 at 2.80, 2 at 2.83"}, "Bader charge": 0.9, "Bader volume": 14.5}, {"part": "Si interstitial", "neighbours": {"Si": "2 at 2.31, 3 at 2.33", "Hf": "2 at 2.79, 2 at 2.80"}, "Bader charge": -0.47, "Bader volume": 13.6}], "the parts' distances from each other, from an antisite's lattice site": [3.85], "other atoms far off any site, with that distance": [["Hf", 0.91]], "structure": {"elements, in order": "Si72Hf37", "positions": [[7.3121, -3.6878, 13.7684], [7.3125, 3.6272, 12.1028], [1.8281, -0.4801, 2.6179], [1.828, 3.6333, 6.3604], [7.3121, 3.6817, 15.4735], [1.8281, 0.7745, 4.6078], [1.8279, -0.7875, 6.3856], [1.8281, 3.6459, 10.0221], [12.7962, -3.6337, 8.1657], [1.828, 0.7708, 8.1986], [1.828, -0.7692, 10.0259], [1.8282, 3.6466, 13.6863], [12.7963, -3.639, 11.8356], [1.8281, 0.7757, 11.8487], [1.828, -0.7765, 13.6523], [7.3122, -3.6618, 6.3648], [12.7961, -3.6381, 15.4852], [1.828, 0.7908, 15.4589], [1.8279, -0.7742, 17.2781], [7.3121, -3.6897, 9.9007], [7.3117, 3.6265, 7.9688], [1.828, 0.8204, 19.026], [-3.656, 4.6618, 10.036], [10.9932, -3.6437, 13.6696], [0.0254, 3.6718, 11.8774], [10.9516, -6.5426, 11.8394], [5.4891, -0.7843, 2.7481], [5.4586, 3.6604, 6.3662], [0.002, 3.6693, 15.4887], [5.5388, 0.7441, 4.6113], [5.4858, -0.8076, 6.3941], [5.2236, 3.6168, 10.0236], [5.458, -3.6192, 8.1565], [5.4957, 0.7631, 8.221], [5.4977, -0.7838, 10.027], [5.4522, 3.6699, 13.6862], [5.3773, -3.6847, 11.8306], [5.5012, 0.7632, 11.8322], [5.4868, -0.7962, 13.6435], [10.9834, -3.6301, 6.3493], [5.4698, -3.625, 15.492], [5.4833, 0.7531, 15.4579], [5.4871, -0.8138, 17.2786], [10.9958, -3.6359, 9.9924], [0.0286, 3.6561, 8.1664], [5.5463, 0.7502, 19.0485], [0.0188, 6.5291, 9.9944], [3.6309, -3.6434, 13.6698], [3.631, 3.6717, 11.8773], [14.6413, -6.5422, 11.8395], [9.1354, -0.784, 2.748], [-1.8028, 3.6606, 6.3663], [3.6543, 3.6693, 15.4886], [9.0854, 0.7443, 4.6115], [9.1387, -0.8075, 6.3941], [-1.5674, 3.6168, 10.0238], [9.1662, -3.6196, 8.1568], [9.1286, 0.7632, 8.2209], [9.1267, -0.7837, 10.027], [-1.796, 3.6699, 13.6865], [9.247, -3.6851, 11.8307], [9.1232, 0.763, 11.8323], [9.1376, -0.7963, 13.6435], [3.6408, -3.6301, 6.3492], [9.1544, -3.6254, 15.4917], [9.141, 0.7531, 15.458], [9.1373, -0.8139, 17.2785], [3.6284, -3.6356, 9.9924], [3.6275, 3.6561, 8.1662], [9.0778, 0.7502, 19.0483], [3.6372, 6.5294, 9.9944], [7.3122, -7.5971, 10.1513], [7.3121, 1.519, 13.6745], [7.3122, -1.6396, 11.8371], [7.312, 1.5531, 17.2425], [7.3122, -1.5494, 15.4647], [12.7962, -5.75, 10.0138], [7.3122, -1.5625, 19.1031], [7.312, 1.5346, 2.7301], [1.8283, 5.7602, 11.8436], [7.3121, 1.5267, 6.4029], [7.3123, -1.5522, 4.5676], [7.3123, 1.6719, 10.0279], [7.3123, -1.5537, 8.2009], [-0.0089, 1.5532, 13.6524], [10.9644, -1.5506, 11.8364], [-0.0226, 1.5492, 17.2578], [10.9754, -1.5309, 15.4734], [5.3342, -5.7495, 9.8316], [10.9813, -1.5248, 19.1332], [-0.1436, 1.5277, 2.9129], [5.4907, 5.787, 11.8226], [-0.0134, 1.5433, 6.4028], [10.9787, -1.5104, 4.5474], [0.0196, 1.5174, 10.0246], [10.9742, -1.5271, 8.1944], [3.6649, 1.5532, 13.6524], [3.6599, -1.5504, 11.8364], [3.6787, 1.5492, 17.2578], [3.6488, -1.5307, 15.4735], [9.2898, -5.7502, 9.8322], [3.6428, -1.5248, 19.1332], [3.7996, 1.5271, 2.9122], [-1.8342, 5.787, 11.8229], [3.6695, 1.5433, 6.4026], [3.6456, -1.5103, 4.5475], [3.6363, 1.5174, 10.0244], [3.6501, -1.527, 8.1943], [7.3115, -5.6118, 11.853]]}}}, {"form": 2, "energy, eV": {"r²SCAN": 0.01, "PBEsol": 0.04, "RPBE": 0.0}, "in r²SCAN": {"parts": [{"part": "Hf interstitial", "neighbours": {"Si": "4 at 2.40, 1 at 2.41", "Hf": "1 at 2.88, 4 at 2.94"}}], "its vibrations' entropy over form 1's, with thermal expansion, in k": 0.4, "its share of these defects at 300 °C": 0.37}}, {"form": 3, "energy, eV": {"r²SCAN": 0.31, "PBEsol": 0.31, "RPBE": 0.33}, "in r²SCAN": {"parts": [{"part": "Hf on Si's site", "site's multiplicity and symmetry": "4, m2m"}, {"part": "Si interstitial", "neighbours": {"Si": "3 at 2.31, 2 at 2.34", "Hf": "2 at 2.81, 2 at 2.85, 1 at 2.87"}}], "the parts' distances from each other, from an antisite's lattice site": [4.49], "other atoms far off any site, with that distance": [["Hf", 0.83]]}}, {"form": 4, "energy, eV": {"r²SCAN": 0.55, "PBEsol": 0.53, "RPBE": 0.57}, "in r²SCAN": {"parts": [{"part": "Hf on Si's site", "site's multiplicity and symmetry": "4, m2m"}, {"part": "Si interstitial", "neighbours": {"Si": "3 at 2.30, 2 at 2.32", "Hf": "3 at 2.84"}}], "the parts' distances from each other, from an antisite's lattice site": [4.2], "other atoms far off any site, with that distance": [["Hf", 0.72]]}}, {"form": 5, "energy, eV": {"r²SCAN": 0.56, "PBEsol": 0.49, "RPBE": 0.57}, "in r²SCAN": {"parts": [{"part": "Hf on Si's site", "site's multiplicity and symmetry": "4, m2m"}, {"part": "Si interstitial", "neighbours": {"Si": "2 at 2.30, 1 at 2.34, 1 at 2.42", "Hf": "1 at 2.59, 2 at 2.82, 1 at 2.86"}}], "the parts' distances from each other, from an antisite's lattice site": [1.76], "other atoms far off any site, with that distance": [["Hf", 1.11]]}}, {"form": 6, "energy, eV": {"r²SCAN": 0.6, "PBEsol": 0.55, "RPBE": 0.62}, "in r²SCAN": {"parts": [{"part": "Hf on Si's site", "site's multiplicity and symmetry": "4, m2m"}, {"part": "Si interstitial", "neighbours": {"Si": "2 at 2.29, 1 at 2.34, 1 at 2.46", "Hf": "1 at 2.60, 2 at 2.81, 1 at 2.86"}}], "the parts' distances from each other, from an antisite's lattice site": [1.76], "other atoms far off any site, with that distance": [["Hf", 1.13]]}}, {"form": 7, "energy, eV": {"r²SCAN": 0.67, "PBEsol": 0.53, "RPBE": 0.69}, "in r²SCAN": {"parts": [{"part": "Hf on Si's site", "site's multiplicity and symmetry": "4, m2m"}, {"part": "Si interstitial", "neighbours": {"Si": "1 at 2.23, 2 at 2.31, 1 at 2.34", "Hf": "1 at 2.44, 2 at 2.77, 2 at 2.81"}}], "the parts' distances from each other, from an antisite's lattice site": [2.1]}}, {"form": 8, "energy, eV": {"r²SCAN": 0.83, "PBEsol": 0.67, "RPBE": 0.85}, "in r²SCAN": {"parts": [{"part": "Hf on Si's site", "site's multiplicity and symmetry": "4, m2m"}, {"part": "Si interstitial", "neighbours": {"Si": "1 at 2.24, 2 at 2.30, 1 at 2.38", "Hf": "1 at 2.53, 1 at 2.72, 3 at 2.81"}}], "the parts' distances from each other, from an antisite's lattice site": [2.06], "other atoms far off any site, with that distance": [["Hf", 0.85]]}}, {"form": 9, "energy, eV": {"r²SCAN": 0.86, "PBEsol": 0.69, "RPBE": 0.86}, "in r²SCAN": {"parts": [{"part": "Hf on Si's site", "site's multiplicity and symmetry": "4, m2m"}, {"part": "Si interstitial", "neighbours": {"Si": "1 at 2.22, 2 at 2.31, 1 at 2.35", "Hf": "1 at 2.45, 2 at 2.76, 2 at 2.79"}}], "the parts' distances from each other, from an antisite's lattice site": [2.12]}}, {"form": 10, "energy, eV": {"r²SCAN": 1.11, "PBEsol": 1.05, "RPBE": 1.11}, "in r²SCAN": {"parts": [{"part": "Hf on Si's site", "site's multiplicity and symmetry": "4, m2m"}, {"part": "Si interstitial", "neighbours": {"Si": "3 at 2.38, 1 at 2.40", "Hf": "1 at 2.71, 1 at 2.74, 1 at 2.86, 1 at 2.89"}}], "dumbbell": "Si and Si share Si's site, 2.38 Å apart.", "the parts' distances from each other, from an antisite's lattice site": [1.8], "other atoms far off any site, with that distance": [["Si", 1.54], ["Hf", 1.22]]}}, {"form": 11, "energy, eV": {"r²SCAN": 1.16, "PBEsol": 1.08, "RPBE": 1.16}, "in r²SCAN": {"parts": [{"part": "Hf on Si's site", "site's multiplicity and symmetry": "4, m2m"}, {"part": "Si interstitial", "neighbours": {"Si": "1 at 2.35, 2 at 2.40, 1 at 2.43", "Hf": "1 at 2.70, 1 at 2.72, 1 at 2.84, 1 at 2.88"}}], "dumbbell": "Si and Si share Si's site, 2.40 Å apart.", "the parts' distances from each other, from an antisite's lattice site": [1.8], "other atoms far off any site, with that distance": [["Si", 1.61], ["Hf", 1.19]]}}, {"form": 12, "energy, eV": {"r²SCAN": 1.27, "PBEsol": 1.13, "RPBE": 1.27}, "in r²SCAN": {"parts": [{"part": "Hf interstitial", "neighbours": {"Si": "2 at 2.63, 2 at 2.85, 4 at 2.98 to 3.00", "Hf": "2 at 2.77"}}], "dumbbell": "Hf and Si share Si's site, 2.63 Å apart.", "other atoms far off any site, with that distance": [["Si", 1.62], ["Si", 1.61]]}}, {"form": 13, "energy, eV": {"r²SCAN": 1.3, "PBEsol": 1.16, "RPBE": 1.31}, "in r²SCAN": {"parts": [{"part": "Hf interstitial", "neighbours": {"Si": "2 at 2.61, 2 at 2.84, 2 at 2.98, 2 at 3.00", "Hf": "2 at 2.78"}}], "dumbbell": "Hf and Si share Si's site, 2.61 Å apart.", "other atoms far off any site, with that distance": [["Si", 1.6], ["Si", 1.6]]}}], "hops, with energies likewise": [{"hop": 1, "from form": 6, "to form": 2, "moves": ["Si goes 1.49 Å, from off the sites to Si's site"], "saddle, eV": {"r²SCAN": 0.62, "PBEsol": 0.62, "RPBE": 0.59}}, {"hop": 2, "from form": 2, "to form": 5, "moves": ["Si goes 1.5 Å, from Si's site to off the sites"], "saddle, eV": {"r²SCAN": 0.67, "PBEsol": 0.66, "RPBE": 0.61}}, {"hop": 3, "from form": 5, "to form": 7, "moves": ["Hf goes 1.2 Å, from off the sites to Si's site"], "saddle, eV": {"r²SCAN": 0.92, "PBEsol": 0.76, "RPBE": 0.9}}, {"hop": 4, "from form": 8, "to form": 8, "moves": ["Hf goes 1.33 Å along about ⟨001⟩"], "saddle, eV": {"r²SCAN": 0.87, "PBEsol": 0.7, "RPBE": 0.87}}, {"hop": 5, "from form": 1, "to form": 2, "moves": ["Si goes 1.83 Å, from Si's site to Si's site", "Si goes 1.7 Å along about ⟨010⟩, from off the sites to Si's site", "Hf goes 1.15 Å along about ⟨010⟩"], "saddle, eV": {"r²SCAN": 0.86, "PBEsol": 0.76, "RPBE": 0.74}}, {"hop": 6, "from form": 9, "to form": 6, "moves": ["Hf goes 1.18 Å, from Si's site to off the sites"], "saddle, eV": {"r²SCAN": 1.01, "PBEsol": 0.85, "RPBE": 0.98}, "note": "To within 0.15 Å, its saddle is also that of hop 7, and they share its rate in the diffusion."}, {"hop": 7, "from form": 8, "to form": 6, "moves": ["Hf goes 1.53 Å"], "saddle, eV": {"r²SCAN": 1.01, "PBEsol": 0.85, "RPBE": 0.98}, "note": "To within 0.15 Å, its saddle is also that of hop 6, and they share its rate in the diffusion."}, {"hop": 8, "from form": 10, "to form": 6, "moves": ["Si goes 1.51 Å, from off the sites to Si's site"], "saddle, eV": {"r²SCAN": 1.14, "PBEsol": 1.05, "RPBE": 1.11}, "r²SCAN Vineyard prefactor from form 1, THz": 11.0}, {"hop": 9, "from form": 5, "to form": 11, "moves": ["Si goes 1.57 Å, from Si's site to off the sites"], "saddle, eV": {"r²SCAN": 1.2, "PBEsol": 1.09, "RPBE": 1.16}, "r²SCAN Vineyard prefactor from form 1, THz": 12.0}, {"hop": 10, "from form": 13, "to form": 9, "moves": ["Si goes 1.54 Å, from off the sites to Si's site", "Hf goes 1.23 Å, from off the sites to Si's site"], "saddle, eV": {"r²SCAN": 1.29, "PBEsol": 1.16, "RPBE": 1.3}, "r²SCAN Vineyard prefactor from form 1, THz": 41.0}, {"hop": 11, "from form": 12, "to form": 7, "moves": ["Si goes 1.54 Å, from off the sites to Si's site", "Hf goes 1.24 Å, from off the sites to Si's site"], "saddle, eV": {"r²SCAN": 1.27, "PBEsol": 1.12, "RPBE": 1.25}, "r²SCAN Vineyard prefactor from form 1, THz": 49.0}, {"hop": 12, "from form": 8, "to form": 11, "moves": ["Si goes 1.62 Å, from Si's site to off the sites"], "saddle, eV": {"r²SCAN": 1.25, "PBEsol": 1.11, "RPBE": 1.22}, "r²SCAN Vineyard prefactor from form 1, THz": 15.0}, {"hop": 13, "from form": 3, "to form": 4, "moves": ["Si goes 2.01 Å, from off the sites to Si's site", "Si goes 1.94 Å, from Si's site to off the sites"], "saddle, eV": {"r²SCAN": 1.16, "PBEsol": 1.18, "RPBE": 1.09}}, {"hop": 14, "from form": 10, "to form": 7, "moves": ["Si goes 1.74 Å, from off the sites to Si's site", "Hf goes 1.11 Å, from off the sites to Si's site"], "saddle, eV": {"r²SCAN": 1.24, "PBEsol": 1.12, "RPBE": 1.21}, "r²SCAN Vineyard prefactor from form 1, THz": 19.0}, {"hop": 15, "from form": 2, "to form": 5, "moves": ["Hf goes 2.46 Å", "Si goes 1.77 Å, from Si's site to off the sites"], "saddle, eV": {"r²SCAN": 1.27, "PBEsol": 1.22, "RPBE": 1.18}, "r²SCAN Vineyard prefactor from form 1, THz": 4.3, "note": "To within 0.15 Å, its saddle is also that of hop 16, and they share its rate in the diffusion."}, {"hop": 16, "from form": 2, "to form": 7, "moves": ["Si goes 2.09 Å, from Si's site to off the sites", "Hf goes 1.89 Å, from off the sites to Si's site"], "saddle, eV": {"r²SCAN": 1.27, "PBEsol": 1.23, "RPBE": 1.18}, "r²SCAN Vineyard prefactor from form 1, THz": 4.3, "note": "To within 0.15 Å, its saddle is also that of hop 15, and they share its rate in the diffusion."}, {"hop": 17, "from form": 2, "to form": 8, "moves": ["Si goes 2.05 Å, from Si's site to off the sites", "Hf goes 1.2 Å"], "saddle, eV": {"r²SCAN": 1.31, "PBEsol": 1.23, "RPBE": 1.22}, "r²SCAN Vineyard prefactor from form 1, THz": 6.5}, {"hop": 18, "from form": 2, "to form": 4, "moves": ["Si goes 4.38 Å, from Si's site to off the sites", "Hf goes 1.34 Å along about ⟨010⟩, from off the sites to Si's site", "Si goes 0.66 Å"], "saddle, eV": {"r²SCAN": 2.21, "PBEsol": 2.22, "RPBE": 1.97}}, {"hop": 19, "from form": 3, "to form": 8, "moves": ["Hf goes 3.37 Å along about ⟨210⟩, from Si's site to Hf's site", "Si goes 3.29 Å, from Si's site to Si's site", "Hf goes 2.47 Å, from Hf's site to off the sites", "Si goes 2.09 Å, from Si's site to off the sites", "Si goes 2.0 Å, from off the sites to Si's site"], "saddle, eV": {"r²SCAN": 3.87, "PBEsol": 3.67, "RPBE": 3.54}, "r²SCAN Vineyard prefactor from form 1, THz": 22.0, "note": "To within 0.15 Å, its saddle is also that of this hop in another orientation, and they share its rate in the diffusion."}, {"hop": 20, "from form": 1, "to form": 7, "moves": ["Hf goes 2.42 Å, from off the sites to Hf's site", "Hf goes 2.28 Å, from Hf's site to Si's site", "Si goes 2.07 Å, from Si's site to off the sites", "Si goes 1.92 Å, from Si's site to Si's site", "Si goes 1.81 Å along about ⟨010⟩, from off the sites to Si's site"], "saddle, eV": {"r²SCAN": 4.19, "PBEsol": 4.03, "RPBE": 3.85}}], "directions": {"along a": {"the hops in one period of r²SCAN's route, each in some orientation and sense": [14, 14, 8, 1, 1, 8], "limiting hop": {"r²SCAN": 14, "PBEsol": 12, "RPBE": 15}, "migration barrier, eV": {"r²SCAN": 1.24, "PBEsol": 1.11, "RPBE": 1.18, "spread": "0.13 eV, or 11% of their mean size"}, "each method's limiting saddle over the plain Hf interstitial, eV": {"r²SCAN": 1.23, "PBEsol": 1.08, "RPBE": 1.18}, "activation energy, with its formation, eV": {"r²SCAN": 7.6, "PBEsol": 7.31, "RPBE": 6.94, "spread": "0.66 eV, or 9% of their mean size"}, "r²SCAN migration volume": 1.2, "rates": {"r²SCAN unstable mode, i THz": 2.5, "r²SCAN Vineyard prefactor from form 1, in the fixed cell, THz": 19.0, "prefactor with thermal expansion, as used, THz": 28.0, "prefactor in a method with another limiting hop or lowest form, from r²SCAN's vibrations of those, with thermal expansion, as used, THz": {"PBEsol": 21.0, "RPBE": 22.0}, "log10 of the passages over one such saddle each way, per second, over the number of defects in the lowest form": {"100 °C": {"r²SCAN": -3.3, "PBEsol": -1.7, "RPBE": -2.6, "spread": 1.6}, "300 °C": {"r²SCAN": 2.5, "PBEsol": 3.5, "RPBE": 3.0, "spread": 1.0}, "400 °C": {"r²SCAN": 4.2, "PBEsol": 5.0, "RPBE": 4.5, "spread": 0.8}}}, "log10 of the defect's own diffusion coefficient at 300 °C, in cm²/s": {"r²SCAN": -12.5, "PBEsol": -11.4, "RPBE": -11.7}, "limiting saddle, in r²SCAN": {"moving atoms": [{"element": "Si", "off the straight line": 0.02, "neighbours": {"Si": "2 at 2.35, 1 at 2.56, 1 at 2.64", "Hf": "2 at 2.70, 1 at 2.72, 1 at 2.75"}, "Bader charge": -0.63, "Bader volume": 16.7}, {"element": "Hf", "off the straight line": 0.03, "neighbours": {"Si": "1 at 2.44, 1 at 2.51, 2 at 2.59, 1 at 2.72, 1 at 2.85", "Hf": "1 at 2.77, 1 at 2.80, 1 at 2.95"}, "Bader charge": 0.89, "Bader volume": 14.2}], "structure": {"elements, in order": "Si72Hf37", "positions": [[7.3062, 3.6592, 11.8363], [7.338, -6.4963, 11.8391], [1.8243, -0.8855, 2.6777], [1.8295, 3.6873, 6.6534], [7.3088, 3.6427, 15.4747], [1.8304, 0.4723, 4.5615], [1.8217, -0.9187, 6.4088], [1.8222, 3.6522, 10.0392], [12.8296, -3.6459, 8.1671], [1.8114, 0.7181, 8.1988], [1.8034, -0.8193, 10.0248], [1.8241, 3.6472, 13.6489], [12.7621, -3.6457, 11.7772], [1.8065, 0.7532, 11.8297], [1.7934, -0.7974, 13.6414], [7.308, -3.6486, 6.3553], [12.7972, -3.6497, 15.4825], [1.8095, 0.7392, 15.4713], [1.8088, -0.811, 17.2926], [7.3003, -3.6447, 9.9671], [7.3765, 3.6538, 8.1954], [1.7984, 0.749, 19.1027], [-3.6617, 6.5126, 10.0254], [10.9666, -3.6989, 13.6452], [0.0047, 3.6551, 11.8456], [10.9515, -6.5005, 11.8176], [5.4787, -0.7708, 2.7243], [5.5538, 3.6368, 6.4792], [0.0114, 3.6505, 15.4684], [5.4991, 0.7599, 4.5741], [5.4915, -0.7899, 6.3807], [5.4903, 3.6418, 10.0363], [5.4829, -3.6362, 8.1774], [5.4822, 0.8069, 8.1778], [5.4311, -0.708, 9.9729], [5.4571, 3.6429, 13.6488], [5.6003, -3.5805, 11.8277], [5.4493, 0.8597, 11.8145], [5.509, -0.6595, 13.6384], [10.9544, -3.6644, 6.3594], [7.1173, -4.5293, 15.4796], [5.4622, 0.8176, 15.4863], [5.4312, -0.7599, 17.3239], [11.0062, -3.6682, 9.9251], [-0.0366, 3.6604, 8.2166], [5.4876, 0.7831, 19.1078], [0.0023, 6.5241, 10.0175], [3.4757, -3.6757, 13.5965], [3.6418, 3.6585, 11.835], [14.6349, -6.4932, 11.844], [9.147, -0.7502, 2.7321], [-1.8001, 3.6542, 6.3568], [3.638, 3.6516, 15.47], [9.1702, 0.8209, 4.5415], [9.1457, -0.746, 6.3626], [-1.8357, 3.6485, 10.0458], [9.1379, -3.6429, 8.1398], [9.1488, 0.819, 8.1813], [9.1608, -0.7292, 9.9776], [-1.8268, 3.6383, 13.6506], [9.264, -3.8096, 11.5354], [9.1264, 0.8381, 11.8061], [9.0535, -0.6493, 13.6466], [3.6646, -3.6552, 6.3614], [9.3765, -3.737, 15.7168], [9.1267, 0.8175, 15.5002], [9.1807, -0.7346, 17.344], [3.6695, -3.6414, 10.0153], [3.6869, 3.6526, 8.251], [9.1609, 0.8244, 19.1364], [3.6635, 6.5465, 10.024], [5.5887, -3.092, 14.4199], [7.2954, 1.5769, 13.6507], [7.256, -1.363, 11.6514], [7.3094, 1.5565, 17.3141], [7.2995, -1.4158, 15.6571], [12.8068, -5.7517, 10.0035], [7.3154, -1.4967, 19.1593], [7.2956, 1.5194, 2.7255], [1.8311, 5.7642, 11.8384], [7.3244, 1.546, 6.3764], [7.3167, -1.5371, 4.5439], [7.3026, 1.5622, 9.9939], [7.3139, -1.533, 8.1767], [-0.0102, 1.5448, 13.6531], [10.9074, -1.5793, 11.8329], [0.0053, 1.5483, 17.2929], [10.9316, -1.5608, 15.467], [5.4971, -5.7393, 10.0213], [10.9753, -1.543, 19.1446], [0.0391, 1.5607, 2.7259], [5.4664, 5.7487, 11.8269], [0.0363, 1.5188, 6.3925], [10.9547, -1.5725, 4.5459], [0.0041, 1.5546, 10.0117], [10.9568, -1.5467, 8.1774], [3.6273, 1.5505, 13.6516], [3.6504, -1.5369, 11.8239], [3.6331, 1.5305, 17.2844], [3.643, -1.5334, 15.444], [9.1396, -5.8103, 9.9228], [3.6417, -1.5334, 19.1359], [3.6706, 1.4115, 2.7832], [-1.8164, 5.7413, 11.8223], [3.6398, 1.4981, 6.4155], [3.6719, -1.5809, 4.5545], [3.6297, 1.544, 10.0122], [3.6536, -1.5447, 8.1905], [8.1842, -3.1003, 13.6027]]}}}, "along b": {"the hops in one period of r²SCAN's route, each in some orientation and sense": [19, 7, 1, 18, 13], "limiting hop": {"r²SCAN": 19, "PBEsol": 19, "RPBE": 19}, "migration barrier, eV": {"r²SCAN": 3.87, "PBEsol": 3.67, "RPBE": 3.54, "spread": "0.33 eV, or 9% of their mean size"}, "each method's limiting saddle over the plain Hf interstitial, eV": {"r²SCAN": 3.86, "PBEsol": 3.64, "RPBE": 3.54}, "activation energy, with its formation, eV": {"r²SCAN": 10.24, "PBEsol": 9.87, "RPBE": 9.3, "spread": "0.94 eV, or 10% of their mean size"}, "r²SCAN migration volume": 10.1, "rates": {"r²SCAN unstable mode, i THz": 1.8, "r²SCAN Vineyard prefactor from form 1, in the fixed cell, THz": 22.0, "prefactor with thermal expansion, as used, THz": 470.0, "prefactor in a method with another limiting hop or lowest form, from r²SCAN's vibrations of those, with thermal expansion, as used, THz": {"RPBE": 330.0}, "log10 of the passages over one such saddle each way, per second, over the number of defects in the lowest form": {"100 °C": {"r²SCAN": -37.6, "PBEsol": -35.0, "RPBE": -33.3, "spread": 4.3}, "300 °C": {"r²SCAN": -19.4, "PBEsol": -17.6, "RPBE": -16.6, "spread": 2.8}, "400 °C": {"r²SCAN": -14.3, "PBEsol": -12.8, "RPBE": -12.0, "spread": 2.3}}}, "log10 of the defect's own diffusion coefficient at 300 °C, in cm²/s": {"r²SCAN": -33.9, "PBEsol": -32.0, "RPBE": -30.7}, "limiting saddle, in r²SCAN": {"moving atoms": [{"element": "Hf", "off the straight line": 0.12, "neighbours": {"Si": "2 at 2.45, 1 at 2.47, 1 at 2.76, 2 at 3.05", "Hf": "1 at 2.66, 2 at 2.85"}, "Bader charge": 0.92, "Bader volume": 14.2}, {"element": "Si", "off the straight line": 0.8, "neighbours": {"Hf": "1 at 2.47, 2 at 2.66, 2 at 2.67", "Si": "1 at 2.52, 2 at 2.53, 1 at 2.56"}, "Bader charge": -0.76, "Bader volume": 15.8}, {"element": "Hf", "off the straight line": 0.39, "neighbours": {"Si": "1 at 2.42, 2 at 2.57, 2 at 2.67, 1 at 2.76", "Hf": "1 at 2.66"}, "Bader charge": 1.08, "Bader volume": 14.4}, {"element": "Si", "off the straight line": 0.03, "neighbours": {"Si": "2 at 2.33, 1 at 2.78", "Hf": "1 at 2.42, 2 at 2.65, 1 at 2.71"}, "Bader charge": -0.71, "Bader volume": 16.4}, {"element": "Si", "off the straight line": 0.07, "neighbours": {"Si": "2 at 2.55, 1 at 2.56, 2 at 2.63", "Hf": "1 at 2.72, 1 at 2.78, 2 at 2.83"}, "Bader charge": -0.53, "Bader volume": 16.4}], "structure": {"elements, in order": "Si72Hf37", "positions": [[7.3804, -3.7911, 13.6539], [7.2165, 3.8297, 11.6149], [7.3114, -6.5305, 11.8284], [1.8168, -0.7976, 2.7299], [1.8322, 3.5793, 6.4037], [7.2165, 3.8298, 15.6931], [1.8273, 0.7644, 4.5555], [1.8128, -0.7874, 6.3811], [1.864, 3.6776, 9.9593], [12.7925, -3.6288, 8.1995], [1.8038, 0.775, 8.1781], [1.8423, -0.7809, 10.0074], [1.8962, 3.6962, 13.6541], [12.8118, -3.6287, 11.8297], [1.8372, 0.7616, 11.8047], [1.8641, -0.7504, 13.6541], [7.3481, -3.6171, 6.4247], [12.8118, -3.6287, 15.4785], [1.8372, 0.7614, 15.5034], [1.8424, -0.7809, 17.3008], [7.3162, -3.7156, 9.9801], [7.3083, 3.6659, 8.1845], [1.8038, 0.7752, 19.1301], [-3.6715, 6.5077, 10.0029], [10.9826, -3.6727, 13.654], [0.1146, 3.6647, 11.7003], [10.9955, -6.5192, 11.8226], [5.5182, -0.7562, 2.7298], [5.4934, 3.6454, 6.3651], [0.1146, 3.6648, 15.6079], [5.5115, 0.7755, 4.5612], [5.4967, -0.7815, 6.3803], [5.4411, 3.6839, 9.9706], [5.4817, -3.638, 8.1961], [5.4927, 0.7791, 8.1833], [5.4648, -0.7557, 9.9976], [5.5176, 3.6911, 13.654], [5.4686, -3.7395, 11.7794], [5.3076, 0.9048, 11.6929], [5.5686, -2.042, 13.6541], [10.9252, -3.6111, 6.4132], [5.4685, -3.7394, 15.5286], [5.3081, 0.9035, 15.6154], [5.4646, -0.7563, 17.3108], [10.9775, -3.6495, 10.0187], [-0.0023, 3.6569, 8.1878], [5.4926, 0.779, 19.1249], [0.0126, 6.5133, 10.0037], [3.6214, -3.7083, 13.6541], [3.676, 3.6772, 11.8222], [14.6103, -6.5125, 11.8198], [9.1256, -0.7558, 2.7298], [-1.8349, 3.6561, 6.3764], [3.6761, 3.6772, 15.4859], [9.1263, 0.7823, 4.5641], [9.1306, -0.7557, 6.4041], [-1.8084, 3.656, 9.986], [9.1485, -3.6223, 8.2448], [9.1222, 0.8083, 8.215], [9.1578, -0.7274, 10.0229], [-1.115, 4.0093, 13.6541], [9.1903, -3.6994, 11.8362], [9.0625, 0.723, 11.9393], [9.1117, -0.9516, 13.6541], [3.6757, -3.6388, 6.398], [9.1901, -3.6991, 15.472], [9.0625, 0.7234, 15.3689], [9.1578, -0.7274, 17.2852], [3.6494, -3.6387, 10.0075], [3.6644, 3.6726, 8.1391], [9.1222, 0.8082, 19.0931], [3.6466, 6.539, 9.9799], [7.9902, 2.4628, 13.654], [7.3485, -1.7196, 11.6846], [7.3033, 1.5709, 17.2641], [7.3484, -1.7191, 15.6234], [12.8035, -5.7391, 10.0085], [7.3132, -1.5271, 19.0859], [7.3163, 1.5433, 2.7298], [1.862, 5.787, 11.8031], [7.3192, 1.5557, 6.3754], [7.3461, -1.5078, 4.5809], [7.3033, 1.5709, 10.0442], [7.3132, -1.5271, 8.2225], [0.0918, 1.5804, 13.6542], [10.9808, -1.5482, 11.8384], [0.0006, 1.5416, 17.3028], [10.9808, -1.5482, 15.4698], [5.4612, -5.7855, 9.9941], [10.9625, -1.522, 19.0919], [-0.012, 1.5062, 2.7298], [5.4396, 5.8179, 11.8089], [-0.0228, 1.5093, 6.3898], [10.9237, -1.4767, 4.5753], [0.0005, 1.5416, 10.0053], [10.9625, -1.5221, 8.2162], [3.5847, 1.593, 13.6542], [3.6892, -1.5407, 11.8381], [3.6102, 1.5837, 17.3818], [3.6891, -1.5405, 15.4701], [9.1535, -5.7774, 10.0143], [3.6591, -1.5288, 19.1186], [3.6949, 1.4834, 2.7298], [-1.8168, 5.7769, 11.8061], [3.6694, 1.5174, 6.3695], [3.6674, -1.5179, 4.5779], [3.6101, 1.5839, 9.9262], [3.6591, -1.5288, 8.1898], [1.1143, 7.4943, 2.7295]]}}}, "along c": {"the hops in one period of r²SCAN's route, each in some orientation and sense": [14, 3, 2, 2, 3, 14, 8, 8], "limiting hop": {"r²SCAN": 14, "PBEsol": 12, "RPBE": 15}, "energies and rates": "the same as along a", "log10 of the defect's own diffusion coefficient at 300 °C, in cm²/s": {"r²SCAN": -12.5, "PBEsol": -11.4, "RPBE": -11.7}}}, "for reference, copper's vacancy, calculated alike": {"migration barrier, eV": {"r²SCAN": 0.81, "PBEsol": 0.82, "RPBE": 0.69}, "activation energy, with its formation, eV": {"r²SCAN": 1.96, "PBEsol": 2.07, "RPBE": 1.68}}, "doubts": ["Some of these results are doubtful; see the notes after them."], "notes_on_the_results": {"doubts": ["The potential's search left paths untried or unsettled that might be lower."]}, "run_times": ["r²SCAN relaxation of the crystal, and its stresses in each functional, in our DFT code (6 atoms): 218 s on 16 vCPUs (AMD EPYC).", "r²SCAN relaxation in our DFT code (108 atoms): 17 s on 16 vCPUs (AMD EPYC).", "r²SCAN single point, with a search for lower electronic states, in our DFT code (108 atoms): 450 s on 16 vCPUs (Intel Xeon).", "PBEsol single point, with a search for lower electronic states, in our DFT code (108 atoms): 221 s on 16 vCPUs (AMD EPYC).", "RPBE single point, with a search for lower electronic states, in our DFT code (108 atoms): 243 s on 16 vCPUs (AMD EPYC).", "r²SCAN vibrations in our DFT code, 5 runs (108 to 109 atoms): 20 to 895 s each on one H200.", "search for forms and paths on a learned potential (109 atoms): 5,947 s on 16 vCPUs (Intel Xeon).", "r²SCAN single points on proposed structures in our DFT code, 8 runs (109 atoms): 10 to 22 s each on one H200.", "r²SCAN relaxation in our DFT code, 18 runs (109 atoms): 9 to 18 s each on one H200.", "r²SCAN climbing-image elastic band in our DFT code, 24 runs (109 atoms): 18 to 84 s each on one H200.", "r²SCAN single point, with a search for lower electronic states, in our DFT code, 27 runs (109 atoms): 18 to 29 s each on one H200.", "PBEsol single point, with a search for lower electronic states, in our DFT code, 29 runs (109 atoms): 14 to 24 s each on one H200.", "RPBE single point, with a search for lower electronic states, in our DFT code, 28 runs (109 atoms): 14 to 25 s each on one H200.", "RPBE single point, with a search for lower electronic states, in our DFT code, 6 runs (109 atoms): 16 to 31 s each on one H100.", "r²SCAN single point, with a search for lower electronic states, in our DFT code, 7 runs (109 atoms): 24 to 45 s each on one H100.", "search for forms and paths on a learned potential (109 atoms): 5,144 s on 32 vCPUs (Intel Xeon).", "r²SCAN single points on proposed structures in our DFT code, 2 runs (109 atoms): 9 to 17 s each on one H100.", "r²SCAN climbing-image elastic band in our DFT code, 6 runs (109 atoms): 30 to 115 s each on one H100.", "r²SCAN relaxation in our DFT code, 3 runs (109 atoms): 11 to 13 s each on one H100.", "PBEsol single point, with a search for lower electronic states, in our DFT code, 5 runs (109 atoms): 17 to 28 s each on one H100.", "r²SCAN vibrations, for some of the atoms, in our DFT code, 4 runs (109 atoms): 104 to 158 s each on one H100."]}